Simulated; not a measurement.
{"series": "Competing phases: perovskite SrTiO₃ with n times 1 Ba for Sr and 1 Zr for Ti, with its cations in a quasi-random order, stress-free", "what_changes": "the share", "about": "These values are gathered from the members' own records, and the series may have further members that aren't given here. A pair of members is compared in the methods that have both. The methods disagree on it if two put it in opposite orders, each by more than any stated margin, and it's otherwise too close to tell if one is within that margin. Signs are counted likewise. A percentage is null where the mean size is within the margin. Agreement between methods doesn't show that they're right.", "quantities": [{"quantity": "its energy over the compounds into which it could split, in meV per formula unit", "methods_and_checks": ["DFT in VASP at 0 K, in small ordered cells, from structures that the learned potential PET-MAD proposed. Each functional has its own relaxations, but for HSE06, which is on the r²SCAN+rVV10 structures. For such cells it has no check against measurements. A doped cell is one arrangement in one shape of cell, either of which can decide the sign of a change."], "members": [{"member": "n = 1 in 8 formula units, Sr₇BaTi₇ZrO₂₄", "r²SCAN+rVV10": 82.3, "PBEsol": 66.1, "LDA": 75.6, "HSE06": 78.3}, {"member": "n = 2 in 8 formula units, Sr₆Ba₂Ti₆Zr₂O₂₄", "note": "As the cell repeats, its added Ba and Zr atoms form endless rows of sites under 4 Å apart.", "r²SCAN+rVV10": 129.9, "PBEsol": 105.1, "LDA": 119.1, "HSE06": 123.3}, {"member": "n = 4 in 8 formula units, Sr₄Ba₄Ti₄Zr₄O₂₄", "note": "As the cell repeats, its added Ba and Zr atoms form an endless network of sites under 4 Å apart.", "r²SCAN+rVV10": 173.5, "PBEsol": 143.9, "LDA": 161.6, "HSE06": 162.4}, {"member": "n = 6 in 8 formula units, Sr₂Ba₆Ti₂Zr₆O₂₄", "note": "As the cell repeats, its remaining Sr and Ti atoms form endless rows of sites under 4 Å apart.", "r²SCAN+rVV10": 121.1, "PBEsol": 98.6, "LDA": 109.3, "HSE06": 112.6}], "agreement": {"margin": 1.5, "all methods": {"on_each_member's_sign": {"agree": 4, "disagree": 0}, "on_each_pair's_order": {"agree": 6, "disagree": 0}}, "PBEsol against r²SCAN+rVV10": {"on_each_member's_sign": {"agree": 4, "disagree": 0}, "on_each_pair's_order": {"agree": 6, "disagree": 0}, "mean_difference": -23.3, "mean_absolute_difference_as_percent_of_the_mean_size": 18.4, "mean_absolute_difference_in_changes_between_members_as_percent_of_their_mean_size": 15.0}, "LDA against r²SCAN+rVV10": {"on_each_member's_sign": {"agree": 4, "disagree": 0}, "on_each_pair's_order": {"agree": 6, "disagree": 0}, "mean_difference": -10.3, "mean_absolute_difference_as_percent_of_the_mean_size": 8.1, "mean_absolute_difference_in_changes_between_members_as_percent_of_their_mean_size": 5.9}, "HSE06 against r²SCAN+rVV10": {"on_each_member's_sign": {"agree": 4, "disagree": 0}, "on_each_pair's_order": {"agree": 6, "disagree": 0}, "mean_difference": -7.55, "mean_absolute_difference_as_percent_of_the_mean_size": 6.0, "mean_absolute_difference_in_changes_between_members_as_percent_of_their_mean_size": 8.2}}}]}